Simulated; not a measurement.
{"series": "Adsorption of the compounds MF3 on Si₀.₅Ge₀.₅(100), with OH on each dimer's Si and H on its Ge, on alternate sides of the row", "what_changes": "the central atom M", "about": "These values are gathered from the members' own records, and the series may have further members that aren't given here. A pair of members is compared in the methods that have both. The methods disagree on it if two put it in opposite orders, each by more than any stated margin, and it's otherwise too close to tell if one is within that margin. Signs are counted likewise. A percentage is null where the mean size is within the margin. Agreement between methods doesn't show that they're right.", "quantities": [{"quantity": "adsorption energy, in eV", "methods_and_checks": ["Plane-wave PAW DFT, with one adsorbate in a periodic slab's cell. A learned potential proposed the poses, r²SCAN+rVV10 relaxed the best, and the other functionals took its lowest structure, which they relaxed again on metals and left as it was elsewhere, so another form may be lower in them. Each value is for the lowest structure found in which the adsorbate stays whole, counted from the clean slab and the free adsorbate, and is negative for binding. A member that reacted in every start, or in effect in its lowest structure, is missing. Reactions weren't searched for and no barrier was calculated, so a member with no remark on a lower product may be only metastable too. Members can also differ in their cell, as each one's coverage shows, and unlike surfaces in their slab's thickness and in how fully they're ended."], "members": [{"member": "BF3", "note": "0.8 per nm²; B bonded to the surface's O at 1.61 Å; its class is unchecked against measurements", "r²SCAN+rVV10": -0.88, "rev-vdW-DF2": -0.73, "RPBE-D3": -0.54, "HSE06-D3": -0.78, "ωB97M-V": -0.9}, {"member": "NF3", "note": "0.8 per nm²; hydrogen-bonded; the search also met a lower product of a reaction, at -3.52 eV in r²SCAN+rVV10; its class is unchecked against measurements", "r²SCAN+rVV10": -0.25, "rev-vdW-DF2": -0.17, "RPBE-D3": -0.1, "HSE06-D3": -0.13, "ωB97M-V": -0.22}, {"member": "ClF3", "note": "0.8 per nm²; Cl bonded to the surface's H at 1.61 Å, hydrogen-bonded; the search also met a lower product of a reaction, at -11.49 eV in r²SCAN+rVV10; its class is unchecked against measurements", "r²SCAN+rVV10": -0.85, "rev-vdW-DF2": -0.97, "RPBE-D3": -0.85, "HSE06-D3": -0.49, "ωB97M-V": -0.02}], "agreement": {"margin": 0.05, "all methods": {"on_each_member's_sign": {"agree": 2, "disagree": 0, "too_close_to_tell": 1}, "on_each_pair's_order": {"agree": 1, "disagree": 2}}, "rev-vdW-DF2 against r²SCAN+rVV10": {"on_each_member's_sign": {"agree": 3, "disagree": 0}, "on_each_pair's_order": {"agree": 2, "disagree": 0, "too_close_to_tell": 1}, "mean_difference": 0.0367, "mean_absolute_difference_as_percent_of_the_mean_size": 17.7, "mean_absolute_difference_in_changes_between_members_as_percent_of_their_mean_size": 42.9}, "RPBE-D3 against r²SCAN+rVV10": {"on_each_member's_sign": {"agree": 3, "disagree": 0}, "on_each_pair's_order": {"agree": 2, "disagree": 0, "too_close_to_tell": 1}, "mean_difference": 0.163, "mean_absolute_difference_as_percent_of_the_mean_size": 24.7, "mean_absolute_difference_in_changes_between_members_as_percent_of_their_mean_size": 54.0}, "HSE06-D3 against r²SCAN+rVV10": {"on_each_member's_sign": {"agree": 3, "disagree": 0}, "on_each_pair's_order": {"agree": 2, "disagree": 0, "too_close_to_tell": 1}, "mean_difference": 0.193, "mean_absolute_difference_as_percent_of_the_mean_size": 29.3, "mean_absolute_difference_in_changes_between_members_as_percent_of_their_mean_size": 41.3}, "ωB97M-V against r²SCAN+rVV10": {"on_each_member's_sign": {"agree": 2, "disagree": 0, "too_close_to_tell": 1}, "on_each_pair's_order": {"agree": 1, "disagree": 1, "too_close_to_tell": 1}, "mean_difference": 0.28, "mean_absolute_difference_as_percent_of_the_mean_size": 44.4, "mean_absolute_difference_in_changes_between_members_as_percent_of_their_mean_size": 134.9}}}]}